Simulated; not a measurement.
{"material": "I-42d AgInSe₂(101) on R-3 BiI₃(01-12)", "family": "junctions of semiconductors and insulators", "design": {"substrate": "BiI3", "film": "AgInSe2", "fit": 1}, "method": "One abrupt interface between two stoichiometric slabs in vacuum, at 0 K, with the film strained to the substrate. Indices are on the axes of each space group's standard setting. Each crystal was relaxed beforehand in r²SCAN+rVV10 in VASP. The learned potential PET-MAD ranked its faces and endings, and with D3 chose the arrangement, and but for magnetic metals and some other magnets set the film's thinning and inner displacements and each slab's far face, which DFT holds as they are. r²SCAN+rVV10 in our DFT code (PAW, 480 eV, dipole correction) relaxed up to 6 Å on each side of the interface, and the same atoms of each slab alone, for up to three pairs of endings. The values are those of the pair with the highest work of separation less the cost of its two cuts, which is the potential's less what the bare slabs gain in DFT. Band edges are those of the unstrained bulk crystals in HSE06, plus any spin–orbit shift, lined up by the atoms' potentials in each slab's middle, and followed to the interface along any field there. The spin–orbit shifts of BiI₃ are HSE06's own, on that build. They're how far the whole zone's edges move, against the mean potential, when the coupling is turned on. The spin–orbit shifts of AgInSe₂ are from r²SCAN in VASP. A bare slab's levels follow its field only until a band edge reaches the Fermi level, but the dipole follows it all the way, as the joined cell's levels do.", "check_against_measurements": {"summary": "The valence offsets were compared with published measurements on 103 pairs, whatever face was measured, and the conduction offsets on 40, many of them derived from measured gaps. They were 0.91 and 0.93 eV off (root mean square). Half of the valence offsets were within 0.38 eV, but 19 missed by over 1 eV, and the worst by 3.9 eV. Sorted afterwards, those with a face that is said to be made neutral by a partly filled plane, or with a warning of a field, did no better than predicting no change, and those with a gap of over 6 eV were about 1.2 eV off. The work and the dipole are unchecked. About a fifth of the library was added after this comparison: most of its magnets, ordered alloys and semimetals, every crystal of over 24 atoms, and those with Pr, Nd or a noble gas.", "properties": {"valence offset": {"bar": "missed, with a mean error in a change of 0.92 eV, against a bar of 0.35 and 1.76 for predicting no change", "least_change_taken_as_resolved": "0.95 eV"}, "conduction offset": {"bar": "missed, with a mean error in a change of 0.70 eV, against a bar of 0.35 and 1.42 for predicting no change", "least_change_taken_as_resolved": "0.95 eV"}}}, "known_limit": "Our DFT code often warns that a k-mesh, which is shifted off Γ, lacks the crystal's symmetry. For 107 bulk crystals with that warning, the HSE06 gaps were within 0.1 eV of VASP's. Its effect on the slabs is untested.", "warnings": ["Nothing tests how far the two crystals would react in time, or whether this interface could be grown. Other faces, endings or oxygen contents can give very different values."], "caution": "Some of these results are doubtful; see the notes after them.", "substrate": {"formula": "BiI3", "space_group": "R-3", "lattice_lengths_A": [7.559, 7.559, 20.903], "face": "(01-12)", "cells_in_the_ending": 1, "outer_planes_before_relaxing": "I₂, Bi at 0.9 Å, I₂ at 1.9 Å, Bi at 2.8 Å", "on_the_relaxed_bare_face": "each element's outermost atom lies at a depth of 0.0 Å for I and 1.1 Å for Bi", "hse06_gap_eV": 1.8, "r2scan_rvv10_gap_without_spin_orbit_coupling_eV": 2.73, "spin_orbit_coupling_included": true, "bare_ionisation_energy_eV": 6.61, "bare_electron_affinity_eV": 4.81}, "film": {"formula": "AgInSe2", "space_group": "I-42d", "lattice_lengths_A": [6.128, 6.128, 11.779], "face": "(101)", "cells_in_the_ending": 1, "outer_planes_before_relaxing": "Ag, Se at 0.7 Å, Ag at 1.4 Å, Se at 2.1 Å", "on_the_relaxed_bare_face": "each element's outermost atom lies at a depth of 0.0 Å for Se, 0.7 Å for Ag and 2.2 Å for In", "note": "The lattice lengths are the unstrained crystal's, and the bare levels the strained film's.", "hse06_gap_eV": 0.88, "r2scan_rvv10_gap_without_spin_orbit_coupling_eV": 0.36, "spin_orbit_coupling_included": true, "bare_ionisation_energy_eV": 5.78, "bare_electron_affinity_eV": 4.9}, "fit": "3 cells of AgInSe₂(101) on 2 of BiI₃(01-12), with [11-1] along [2-1-10], in 124.3 Å² and 184 atoms; the film is strained by +3.7% and −1.8% in the plane and −0.8% along its normal", "values": {"valence_offset_eV": 0.98, "conduction_offset_eV": 0.06, "work_of_separation_J_per_m2": 0.31, "shortest_distance_across_A": 2.71, "interface_dipole_eV": 0.22, "alignment": "between types I and II, as the two conduction edges are nearly level"}, "standard_errors": {"work_of_separation_J_per_m2": 0.01, "valence_offset_eV": 0.05, "conduction_offset_eV": 0.05, "interface_dipole_eV": 0.13, "shortest_distance_across_A": 0.1}, "definitions": {"valence_offset_eV": "The film's valence edge less the substrate's.", "conduction_offset_eV": "The film's conduction edge less the substrate's.", "work_of_separation_J_per_m2": "The energy to part the interface into two relaxed slabs, with the film still strained.", "shortest_distance_across_A": "The shortest distance between an atom of the substrate and one of the film.", "interface_dipole_eV": "How far joining raises the film's levels against the substrate's, from where a common vacuum level puts them.", "standard_errors": "Rough allowances for tied endings, a field in a slab, charge in r²SCAN's bands or a semimetal's gap on the k-mesh. They aren't statistical, and leave out the method's own error."}, "search": ["the learned potential PET-MAD, with D3's dispersion, relaxed 128 placings of 4 pairs of endings, and has a work of separation of 0.30 J/m² for this one", "BiI₃ ends, before relaxing and in one cell of its face, in I₂, Bi at 0.9 Å, I₂ at 1.9 Å, Bi at 2.8 Å", "AgInSe₂ ends, before relaxing and in one cell of its face, in Ag, Se at 0.7 Å, Ag at 1.4 Å, Se at 2.1 Å"], "other_endings": ["in the same DFT with BiI₃ ending in I, I at 1.9 Å, Bi at 2.8 Å (the cut goes through a plane of I₂, and leaves it partly filled, with I), which ranks 0.01 J/m² behind: valence offset +0.87 eV, conduction offset −0.05 eV, dipole −0.03 eV and work of separation 0.34 J/m², with a bare ionisation energy of 6.75 eV for BiI₃ and Se–Bi nearest across (its joined cell's furthest atom, of I, moved 3.91 Å; less sure, for a rearranged joined cell and a rearranged bare slab)", "in the same DFT with AgInSe₂ ending in Se, In at 0.7 Å, Se at 1.3 Å, In at 2.0 Å, which ranks 0.03 J/m² behind: valence offset +0.96 eV, conduction offset +0.04 eV, dipole +0.34 eV and work of separation 0.28 J/m², with a bare ionisation energy of 5.92 eV for AgInSe₂ and Se–Bi nearest across (its joined cell's furthest atom, of In, moved 1.07 Å)", "another pair of endings ties with the first, in this ranking or in the potential's alone, so its values could have come first"], "bonding": "shortest distance across 2.71 Å (Se–Bi, the film's atom first); contacts within 1.17 times their covalent radii and 0.7 Å of both atoms' shortest: Se–Bi 1.6 per nm² at 2.71–3.07 Å, Ag–I 5.6 per nm² at 2.79–3.18 Å", "structure": {"cell_A": [[7.559, 0.0, 0.0], [0.0, 16.443, 0.0], [0.0, 0.0, 61.44]], "symbols": "I I Bi I I Bi I I I I Bi I I Bi I I I I Bi I I Bi I I I I Bi I I Bi I I I I Bi I I Bi I I I I Bi I I Bi I I I I Bi I I Bi I I I I Bi I I Bi I I Se In Se In Se Ag Se Ag Se In Se In Se Ag Se Ag Se In Se In Se Ag Se Ag Se In Se In Se Ag Se Ag Se In Se In Se Ag Se Ag Se In Se In Se Ag Se Ag Se In Se In Se Ag Se Ag Se In Se In Se Ag Se Ag Se In Se In Se Ag Se Ag Se In Se In Se Ag Se Ag Se In Se In Se Ag Se Ag Se In Se In Se Ag Se Ag Se In Se In Se Ag Se Ag Se In Se In Se Ag Se Ag Se In Se In Se Ag Se Ag", "substrate_atoms": 64, "positions_from_the_learned_potential_A": [[2.53, 1.09, 6.9], [1.18, 5.06, 6.96], [0.17, 7.52, 7.97], [6.29, 2.27, 8.68], [5.06, 6.26, 8.83], [3.92, 0.82, 9.63], [2.54, 3.41, 10.57], [1.26, 7.4, 10.67], [6.31, 4.61, 12.44], [5.02, 0.39, 12.5], [3.78, 3.08, 13.37], [2.5, 5.75, 14.26], [1.28, 1.54, 14.34], [0.0, 4.22, 15.23], [6.31, 6.9, 16.1], [5.03, 2.68, 16.16], [2.53, 8.08, 17.99], [1.24, 3.86, 18.05], [0.0, 6.55, 18.92], [6.28, 1.0, 19.81], [5.06, 5.01, 19.89], [3.78, 7.69, 20.78], [2.54, 2.16, 21.65], [1.25, 6.16, 21.71], [6.68, 3.4, 23.89], [4.75, 7.48, 23.79], [4.1, 1.78, 24.29], [2.78, 4.28, 25.54], [1.61, 0.02, 25.02], [0.56, 2.43, 26.56], [7.4, 4.89, 28.07], [5.19, 1.36, 27.12], [2.53, 9.31, 6.9], [1.18, 13.28, 6.96], [0.17, 15.75, 7.97], [6.29, 10.49, 8.68], [5.06, 14.49, 8.83], [3.92, 9.04, 9.63], [2.54, 11.63, 10.57], [1.26, 15.63, 10.67], [6.31, 12.83, 12.44], [5.02, 8.61, 12.5], [3.78, 11.3, 13.37], [2.5, 13.97, 14.26], [1.28, 9.76, 14.34], [0.0, 12.44, 15.23], [6.31, 15.12, 16.1], [5.03, 10.91, 16.16], [2.53, 16.3, 17.99], [1.24, 12.08, 18.05], [0.0, 14.77, 18.92], [6.28, 9.23, 19.81], [5.06, 13.24, 19.89], [3.78, 15.91, 20.78], [2.54, 10.38, 21.65], [1.25, 14.38, 21.71], [5.97, 11.6, 23.73], [5.26, 15.52, 23.48], [3.51, 10.14, 24.56], [2.22, 12.8, 26.05], [0.89, 8.66, 25.91], [7.09, 11.5, 26.88], [5.93, 14.22, 27.53], [4.57, 9.73, 27.4], [4.93, 15.33, 54.54], [1.25, 2.7, 53.24], [3.77, 2.84, 53.62], [4.95, 0.7, 52.73], [4.95, 11.96, 51.87], [1.34, 15.19, 51.39], [3.74, 16.04, 50.67], [5.01, 13.83, 49.99], [2.49, 3.36, 49.29], [3.76, 1.19, 48.61], [3.73, 12.66, 47.96], [0.01, 15.99, 47.29], [2.5, 0.06, 46.64], [3.87, 14.35, 45.92], [1.34, 3.89, 45.27], [2.66, 1.7, 44.56], [2.65, 13.16, 43.9], [6.44, 0.02, 43.22], [1.37, 0.53, 42.57], [2.69, 14.82, 41.9], [5.18, 15.33, 41.24], [1.52, 2.22, 40.53], [4.03, 2.72, 39.87], [5.34, 0.54, 39.17], [0.29, 1.03, 38.5], [1.57, 15.29, 37.82], [4.06, 15.8, 37.17], [5.38, 13.65, 36.5], [2.82, 3.2, 35.85], [4.2, 1.06, 35.13], [4.19, 12.52, 34.48], [0.47, 15.81, 33.77], [2.97, 16.27, 33.11], [4.32, 14.13, 32.43], [1.59, 3.54, 31.92], [2.79, 1.4, 31.04], [3.1, 13.13, 30.34], [2.14, 5.22, 30.07], [1.78, 0.62, 28.76], [3.07, 14.82, 28.19], [2.41, 9.85, 54.54], [6.29, 13.66, 53.24], [1.26, 13.8, 53.62], [2.43, 11.66, 52.73], [2.43, 6.48, 51.87], [6.38, 9.71, 51.39], [1.22, 10.56, 50.67], [2.49, 8.35, 49.99], [7.52, 14.33, 49.29], [1.24, 12.15, 48.61], [1.21, 7.18, 47.96], [5.05, 10.51, 47.29], [7.53, 11.02, 46.64], [1.35, 8.87, 45.92], [6.38, 14.85, 45.27], [0.14, 12.67, 44.56], [0.13, 7.68, 43.9], [3.92, 10.98, 43.22], [6.41, 11.49, 42.57], [0.17, 9.34, 41.9], [2.66, 9.85, 41.24], [6.56, 13.18, 40.53], [1.51, 13.69, 39.87], [2.82, 11.5, 39.17], [5.33, 11.99, 38.5], [6.61, 9.81, 37.82], [1.54, 10.32, 37.17], [2.86, 8.17, 36.5], [0.3, 14.16, 35.85], [1.68, 12.02, 35.13], [1.67, 7.04, 34.48], [5.51, 10.33, 33.77], [0.44, 10.9, 33.17], [1.61, 8.7, 32.47], [6.8, 14.67, 31.71], [0.66, 12.54, 31.15], [0.36, 7.36, 30.66], [7.02, 16.26, 29.62], [7.38, 10.77, 29.49], [1.74, 7.69, 28.4], [7.45, 4.37, 54.54], [3.77, 8.18, 53.24], [6.29, 8.32, 53.62], [7.47, 6.18, 52.73], [7.47, 1.0, 51.87], [3.86, 4.23, 51.39], [6.26, 5.08, 50.67], [7.53, 2.87, 49.99], [5.01, 8.84, 49.29], [6.28, 6.67, 48.61], [6.25, 1.7, 47.96], [2.53, 5.03, 47.29], [5.02, 5.54, 46.64], [6.39, 3.39, 45.92], [3.86, 9.37, 45.27], [5.18, 7.18, 44.56], [5.17, 2.2, 43.9], [1.41, 5.5, 43.22], [3.89, 6.01, 42.57], [5.21, 3.86, 41.9], [0.14, 4.37, 41.24], [4.04, 7.7, 40.53], [6.55, 8.2, 39.87], [0.3, 6.02, 39.17], [2.81, 6.51, 38.5], [4.09, 4.33, 37.82], [6.57, 4.84, 37.17], [0.34, 2.69, 36.5], [5.34, 8.68, 35.85], [6.72, 6.54, 35.13], [6.71, 1.56, 34.48], [2.99, 4.85, 33.77], [5.43, 5.43, 33.07], [6.6, 3.2, 32.46], [4.1, 9.23, 31.82], [5.31, 7.07, 30.99], [5.38, 1.87, 30.58], [4.83, 11.16, 30.13], [4.09, 6.39, 28.8], [4.72, 4.0, 29.35]], "relaxed_positions_A": [[2.53, 1.09, 6.9], [1.18, 5.06, 6.96], [0.17, 7.52, 7.97], [6.29, 2.27, 8.68], [5.06, 6.26, 8.83], [3.92, 0.82, 9.63], [2.54, 3.41, 10.57], [1.26, 7.4, 10.67], [6.31, 4.61, 12.44], [5.02, 0.39, 12.5], [3.78, 3.08, 13.37], [2.5, 5.75, 14.26], [1.28, 1.54, 14.34], [0.0, 4.22, 15.23], [6.31, 6.9, 16.1], [5.03, 2.68, 16.16], [2.53, 8.08, 17.99], [1.24, 3.86, 18.05], [0.0, 6.55, 18.92], [6.28, 1.0, 19.81], [5.06, 5.01, 19.89], [3.78, 7.69, 20.78], [2.54, 2.16, 21.65], [1.25, 6.16, 21.71], [6.68, 3.39, 23.89], [4.76, 7.46, 23.77], [4.11, 1.77, 24.3], [2.78, 4.27, 25.54], [1.63, 0.0, 25.04], [0.57, 2.42, 26.59], [7.4, 4.89, 28.06], [5.19, 1.36, 27.11], [2.53, 9.31, 6.9], [1.18, 13.28, 6.96], [0.17, 15.75, 7.97], [6.29, 10.49, 8.68], [5.06, 14.49, 8.83], [3.92, 9.04, 9.63], [2.54, 11.63, 10.57], [1.26, 15.63, 10.67], [6.31, 12.83, 12.44], [5.02, 8.61, 12.5], [3.78, 11.3, 13.37], [2.5, 13.97, 14.26], [1.28, 9.76, 14.34], [0.0, 12.44, 15.23], [6.31, 15.12, 16.1], [5.03, 10.91, 16.16], [2.53, 16.3, 17.99], [1.24, 12.08, 18.05], [0.0, 14.77, 18.92], [6.28, 9.23, 19.81], [5.06, 13.24, 19.89], [3.78, 15.91, 20.78], [2.54, 10.38, 21.65], [1.25, 14.38, 21.71], [5.96, 11.57, 23.72], [5.25, 15.5, 23.47], [3.52, 10.12, 24.58], [2.24, 12.77, 26.03], [0.91, 8.65, 25.92], [7.1, 11.49, 26.9], [5.95, 14.2, 27.53], [4.61, 9.69, 27.38], [4.93, 15.34, 54.55], [1.24, 2.71, 53.24], [3.77, 2.85, 53.63], [4.95, 0.71, 52.74], [4.94, 11.97, 51.88], [1.33, 15.2, 51.4], [3.74, 16.05, 50.68], [5.01, 13.84, 50.0], [2.48, 3.37, 49.3], [3.76, 1.19, 48.62], [3.72, 12.67, 47.97], [0.01, 16.0, 47.3], [2.49, 0.07, 46.64], [3.87, 14.36, 45.93], [1.34, 3.9, 45.27], [2.66, 1.71, 44.57], [2.65, 13.17, 43.9], [6.44, 0.03, 43.23], [1.37, 0.54, 42.57], [2.69, 14.83, 41.9], [5.18, 15.34, 41.25], [1.51, 2.23, 40.53], [4.02, 2.73, 39.88], [5.34, 0.55, 39.18], [0.29, 1.04, 38.51], [1.57, 15.3, 37.83], [4.05, 15.81, 37.18], [5.37, 13.66, 36.51], [2.82, 3.21, 35.86], [4.2, 1.06, 35.14], [4.19, 12.53, 34.49], [0.46, 15.82, 33.78], [2.97, 16.27, 33.11], [4.32, 14.14, 32.44], [1.59, 3.54, 31.92], [2.8, 1.4, 31.04], [3.11, 13.14, 30.34], [2.15, 5.2, 30.05], [1.77, 0.63, 28.76], [3.07, 14.82, 28.21], [2.41, 9.85, 54.55], [6.28, 13.67, 53.24], [1.25, 13.81, 53.63], [2.43, 11.67, 52.74], [2.43, 6.49, 51.88], [6.37, 9.72, 51.4], [1.22, 10.57, 50.68], [2.49, 8.36, 50.0], [7.52, 14.33, 49.3], [1.24, 12.16, 48.62], [1.2, 7.19, 47.97], [5.05, 10.52, 47.3], [7.53, 11.03, 46.64], [1.35, 8.88, 45.93], [6.38, 14.86, 45.27], [0.14, 12.67, 44.57], [0.13, 7.69, 43.9], [3.92, 10.99, 43.23], [6.41, 11.5, 42.57], [0.17, 9.35, 41.9], [2.66, 9.86, 41.25], [6.55, 13.19, 40.53], [1.5, 13.69, 39.88], [2.82, 11.51, 39.18], [5.33, 12.0, 38.51], [6.61, 9.82, 37.83], [1.53, 10.33, 37.18], [2.85, 8.18, 36.51], [0.3, 14.17, 35.86], [1.68, 12.03, 35.14], [1.67, 7.05, 34.49], [5.5, 10.34, 33.78], [0.43, 10.91, 33.17], [1.61, 8.7, 32.47], [6.79, 14.67, 31.72], [0.67, 12.55, 31.14], [0.36, 7.36, 30.67], [7.02, 16.31, 29.66], [7.38, 10.77, 29.5], [1.71, 7.69, 28.42], [7.45, 4.37, 54.55], [3.76, 8.19, 53.24], [6.29, 8.33, 53.63], [7.47, 6.19, 52.74], [7.46, 1.01, 51.88], [3.85, 4.24, 51.4], [6.26, 5.09, 50.68], [7.53, 2.88, 50.0], [5.0, 8.85, 49.3], [6.28, 6.67, 48.62], [6.24, 1.7, 47.97], [2.53, 5.04, 47.3], [5.01, 5.55, 46.64], [6.39, 3.4, 45.93], [3.86, 9.38, 45.27], [5.18, 7.19, 44.57], [5.17, 2.2, 43.9], [1.4, 5.51, 43.23], [3.89, 6.02, 42.57], [5.21, 3.87, 41.9], [0.14, 4.38, 41.25], [4.03, 7.71, 40.53], [6.54, 8.21, 39.88], [0.3, 6.03, 39.18], [2.81, 6.52, 38.51], [4.09, 4.34, 37.83], [6.57, 4.85, 37.18], [0.33, 2.7, 36.51], [5.34, 8.69, 35.86], [6.72, 6.54, 35.14], [6.71, 1.57, 34.49], [2.98, 4.86, 33.78], [5.42, 5.43, 33.07], [6.61, 3.21, 32.48], [4.1, 9.24, 31.82], [5.31, 7.08, 31.0], [5.37, 1.88, 30.6], [4.83, 11.15, 30.13], [4.06, 6.4, 28.82], [4.7, 3.98, 29.32]], "largest_force_eV_per_A": 0.042}, "notes_on_the_results": {"warnings": ["The joined cell has rearranged, moving an atom of I in BiI₃ by 1.6 Å and an atom of Ag in AgInSe₂ by 1.8 Å, and another search could end elsewhere.", "Alone, the slab of AgInSe₂ has rearranged, moving an atom of Ag by 1.4 Å, much as in the joined cell. Its bare levels are that slab's, and the work is measured against it.", "The comparison with measurements had no search of the whole zone, and took every spin–orbit shift from r²SCAN, so it doesn't test how the edges of BiI₃ are found here."]}, "run_times": ["structure search with the learned potential PET-MAD and D3 (184 atoms): 850 s on 16 vCPUs (AMD EPYC).", "r²SCAN+rVV10 potentials and edges of a bulk crystal in our DFT code, 2 runs (8 atoms): 7 s each on 16 vCPUs (AMD EPYC).", "HSE06 band edges of a bulk crystal in our DFT code, 2 runs (8 atoms): 14 to 22 s each on 16 vCPUs (AMD EPYC).", "r²SCAN+rVV10 relaxation of a slab in our DFT code, 7 runs (64 to 184 atoms): 104 to 1,034 s each on 16 vCPUs (Intel Xeon).", "r²SCAN+rVV10 single point of a slab in our DFT code, 3 runs (184 atoms): 358 to 751 s each on 60 vCPUs (Intel Xeon).", "r²SCAN+rVV10 single point of a slab in our DFT code, 4 runs (64 to 120 atoms): 136 to 379 s each on 16 vCPUs (Intel Xeon).", "HSE06 band edges of BiI₃, at listed points and over the zone, in our DFT code (8 atoms): 42 s on 16 vCPUs (AMD EPYC).", "HSE06 band edges of BiI₃ over the zone, without and with spin–orbit coupling, each started from r²SCAN, in our DFT code (8 atoms): 558 s on 16 vCPUs (Intel Xeon).", "HSE06 band edges of AgInSe₂, at listed points and over the zone, in our DFT code (8 atoms): 24 s on 16 vCPUs (AMD EPYC)."]}